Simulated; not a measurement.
{"what": "One Ar atom of 75 eV hits a monolayer of MoS₂, along the normal, as an ion from a plasma would", "aimed_at": "point 1 of an evenly scattered sequence", "series": "Other records change one of the energy, the projectile, the angle, the aim and the surface.", "method": "Born–Oppenheimer dynamics on r²SCAN forces from plane-wave PAW DFT in VASP, at a cutoff of 400 eV, with the PAW files S_GW, Mo_sv_GW and Ar_GW, the Γ point, Gaussian smearing of 0.08 eV and no dipole correction. Our script moved the atoms by velocity Verlet, with a varying time step. The slab was relaxed in r²SCAN, to forces of 0.01 eV/Å, and starts at rest, with no thermal or zero-point motion. The Ar arrives as a neutral atom with 75 eV far from the surface, and stands for an ion that has been neutralised on its way in. Atoms over 7.1 Å to the side of the first contact have a weak friction, which takes up what would have spread sideways, unless the projectile has touched them or they're off their sites. Spin-polarised states are tried as atoms come loose. They're also tried every 70 steps while a bond is broken. If a trial's state is lower, and the atom or group that gains the moment is loose, that gets the difference back as motion, having been pulled back by too high a state. Otherwise the difference is lost. Whatever comes clear of the slab is taken out of the cell, and its energy is corrected for the rest of its way by calculating it and the slab apart. The run ends 60 fs after the last atom had 1 eV or was on its way out, or at a limit of time or steps. It goes on for up to 510 fs after the hardest collision while a halogen, or a projectile heavier than He, is driven in and most of the energy is potential, since it may then rebound. If a bond has changed, or the slab has gained or lost an atom, it's then relaxed with its back held, which is a sudden quench. Any fall to another spin state that VASP made by itself, between trials, counts in the total's error.", "surface": "The sheet has the bulk crystal's lattice, and hangs free. For this impact it was repeated sideways, to 2.25 times the area. The cell is Mo₃₆S₇₂, over 314 Å², and 3.1 Å thick.", "known_errors": "This is one trajectory, and no yield or mean. The first collision changes smoothly with the aim and the energy, but what leaves and what damage stays can change wholly with a shift of a few tenths of an Å, as a real surface's vibrations would bring. The surface is undamaged, where one under a plasma is soon disordered. The electrons stay in their ground state, so an ion's neutralisation energy and any heating of the electrons are left out. Along the part of its path that lies no more than 1 Å outside the slab, Lindhard and Scharff's formula puts the projectile's loss to them at 5.1 eV (7% of its energy), which is only a rough guide for so slow an atom. The usual cells' sizes and frictions were tested with the learned potential NEP89 and a ZBL repulsion, on 780 impacts of Ar at 25 to 75 eV on 13 surfaces, against cells of about 800 to 1,500 atoms, which for the amorphous ones were wider but no deeper. The projectile's fate was the same in 97%, and the energy that it kept differed by a mean 0.4% of the impact's. Where either cell lost an atom off its top, both lost as many in about 70%. The counts of broken bonds differed by 28% of their mean. The sheet has no substrate, which would stiffen it, and could catch or send back what passes through. This sort of impact hasn't been checked against measurements.", "doubts": ["Some of these results are doubtful; see the notes after them."], "depths": "Depths count down from the host's top, which is the highest atom of its own elements in the slab at rest, outside any loose molecule, and are negative above that. Bonds are judged by distance.", "first_atoms_near_the_line_of_flight_in_r²SCAN": [{"atom": "S", "depth_Å": 0.0, "off_the_line_by_Å": 1.44, "bonded_to": "3 Mo", "its_shortest_bond_Å": 2.4, "Bader_charge_e": -0.65}, {"atom": "S", "depth_Å": 0.0, "off_the_line_by_Å": 1.89, "bonded_to": "3 Mo", "its_shortest_bond_Å": 2.4, "Bader_charge_e": -0.65}, {"atom": "Mo", "depth_Å": 1.56, "off_the_line_by_Å": 1.42, "bonded_to": "6 S", "its_shortest_bond_Å": 2.4, "Bader_charge_e": 1.29}, {"atom": "Mo", "depth_Å": 1.56, "off_the_line_by_Å": 1.91, "bonded_to": "6 S", "its_shortest_bond_Å": 2.4, "Bader_charge_e": 1.29}], "outcome_in_r²SCAN": "The Ar goes right through the slab, and keeps 39.95 eV (53.3% of its energy). Nothing else leaves within 701 fs. Once relaxed, atoms of the slab that have moved by over 1 Å: 3 S (the deepest began 3.1 Å beneath the host's top), of which 2 took a like atom's place. The furthest move is 6.61 Å. Bonds between its remaining atoms that are broken: 5 Mo–S. New ones: 2 Mo–S and 1 S–S (1.93 to 2.43 Å).", "the_trajectory_in_r²SCAN": {"fs": 701, "steps": 244, "its_closest_approaches_Å": {"Mo": 1.73, "S": 1.64}, "falls_to_a_lower_electronic_state": ["0.31 eV at 61 fs"], "what_came_clear": [{"what": "Ar", "through": "the back", "clear_after_fs": 70, "kinetic_energy_far_away_eV": 39.95, "degrees_from_the_normal": 2, "turned_by_degrees": 2, "cost_of_the_rest_of_its_way_when_taken_out_eV": 0.03}], "greatest_kinetic_energy_of_one_of_the_slab's_atoms_eV": {"S": {"in_the_trajectory": 6.76, "from_a_head-on_collision_of_two_free_atoms": 74.1}, "Mo": {"in_the_trajectory": 3.18, "from_a_head-on_collision_of_two_free_atoms": 62.26}}, "where_the_energy_is_at_the_end_eV": {"the_motion_of_all_that_left": 39.95, "the_motion_of_all_that_stayed": 10.65, "potential_energy": 16.11, "taken_up_by_friction": 7.45, "lost_in_changes_of_electronic_state": 0.63, "lost_by_the_total's_error": 0.22}, "some_steps": {"columns": ["fs", "the projectile's depth, Å", "its kinetic energy, eV", "its nearest atom, Å", "the slab's kinetic energy, eV", "the potential energy, eV"], "rows": [[0.7, -3.42, 75.02, "S 3.71", 0.0, -0.02], [4.1, -2.77, 74.91, "S 3.12", 0.0, 0.1], [7.5, -2.12, 74.04, "S 2.56", 0.0, 0.98], [11.0, -1.47, 70.38, "S 2.07", 0.07, 4.57], [14.6, -0.83, 61.75, "S 1.72", 0.71, 12.58], [18.5, -0.18, 52.03, "S 1.66", 3.41, 19.62], [22.7, 0.46, 46.45, "Mo 1.87", 6.74, 21.83], [24.4, 0.71, 44.19, "Mo 1.78", 7.39, 23.46], [31.7, 1.7, 39.57, "Mo 1.84", 9.03, 26.41], [41.5, 2.94, 33.16, "S 1.67", 15.75, 26.12], [56.4, 4.89, 39.5, "S 2.78", 15.88, 19.64], [65.8, 6.19, 39.98, "S 3.80", 11.71, 23.03], [107.7, null, null, null, 12.26, 22.39], [692.9, null, null, null, 9.08, 17.84]]}}, "the_hardest_collision": {"about": "The step with the greatest force on the projectile, before anything had left. Its potential energy counts from the slab at rest and the projectile far away, and is a single point in each method on r²SCAN's structures.", "fs": 24.4, "depth_Å": 0.71, "nearest_atom": "Mo", "distance_Å": 1.78, "r²SCAN_force_eV_per_Å": 22.7, "the_projectile's_kinetic_energy_eV": 44.19, "potential_energy_eV": {"r²SCAN": 23.46, "r²SCAN+rVV10": 23.24, "PBEsol": 21.74, "RPBE": 23.98}, "the_methods'_spread": "2.24 eV, which is 3% of the impact's energy", "potential_energy_in_tests_eV": {"r²SCAN with more k-points": 23.47}}, "afterwards": {"about": "The slab was relaxed in r²SCAN to forces of 0.04 eV/Å, which can leave a few tenths of an eV of strain. The lasting energy is that of this slab, and of each atom or group that was taken out, relaxed and at rest, over the untouched slab's and the free projectile's. The other methods' are single points on r²SCAN's structures. One k-point couples the damage to its periodic images, so each method's value includes +0.01 eV, by which a shifted 2×2 mesh changes r²SCAN's on the same structures. Places are given less the layer's own drift and ripples.", "lasting_energy_eV (negative is downhill)": {"r²SCAN": 3.93, "r²SCAN+rVV10": 4.01, "PBEsol": 4.05, "RPBE": 3.52}, "methods_on_its_sign": "they agree", "starting_places_with_no_like_atom_within_1_Å": "1 S", "the_furthest_moves_of_over_1_Å": ["S from 1.84 1.33 -3.11 to 8.20 1.36 -4.92", "S from 1.84 1.34 0.00 to 1.86 1.33 -3.12", "S from 0.26 -1.41 0.00 to 1.78 1.25 0.00"]}, "starting_structure": {"about": "36 atoms at and beneath the first contact, relaxed in r²SCAN. All places are in Cartesian Å, with x and y from the aim, and z from the host's top. The line of flight crosses x = y = 0 at z = 2.00.", "cell": [[-19.039, 0.0, 0.0], [-9.52, -16.488, 0.0], [0.0, 0.0, 17.1]], "r²SCAN_gap_on_these_k-points_eV": 1.78, "atoms": ["S 0.26 -1.41 0.00", "S -1.33 1.34 0.00", "S 1.84 1.34 0.00", "S -2.92 -1.41 0.00", "S 3.43 -1.41 0.00", "S 0.26 4.08 0.00", "S -1.33 -4.16 0.00", "S 1.84 -4.16 0.00", "S -4.50 1.34 0.00", "S -2.92 4.08 0.00", "S 5.02 1.34 0.00", "S 3.43 4.08 0.00", "Mo -1.33 -0.50 -1.56", "Mo 1.84 -0.50 -1.56", "Mo 0.26 2.25 -1.56", "Mo 0.26 -3.25 -1.56", "Mo -2.92 2.25 -1.56", "Mo 3.43 2.25 -1.56", "Mo -2.92 -3.25 -1.56", "Mo -4.50 -0.50 -1.56", "Mo 3.43 -3.25 -1.56", "Mo 5.02 -0.50 -1.56", "Mo -1.33 5.00 -1.56", "Mo 1.84 5.00 -1.56", "S 0.26 -1.41 -3.11", "S -1.33 1.33 -3.11", "S 1.84 1.33 -3.11", "S -2.92 -1.41 -3.11", "S 3.43 -1.41 -3.11", "S 0.26 4.08 -3.11", "S -1.33 -4.16 -3.11", "S 1.84 -4.16 -3.11", "S -4.50 1.33 -3.11", "S -2.92 4.08 -3.11", "S 5.02 1.33 -3.11", "S 3.43 4.08 -3.11"]}, "notes_on_the_results": {"doubts": ["The run reached its limit of time at 701 fs, so more might yet have happened."]}, "run_times": ["r²SCAN relaxation in VASP (108 atoms): 1,553 s on 32 vCPUs (AMD EPYC).", "single points of a free atom or molecule in VASP, in several spin states (r²SCAN) (1 atoms): 32 s on 16 vCPUs (AMD EPYC).", "a leg of a r²SCAN trajectory in VASP, 10 runs (109 atoms): 5,712 to 9,447 s each on 32 vCPUs (AMD EPYC, Intel Xeon).", "single points in VASP (r²SCAN, r²SCAN+rVV10, PBEsol, RPBE), 3 runs (108 to 109 atoms): 894 to 1,633 s each on 32 vCPUs (AMD EPYC, Intel Xeon).", "single points of a free atom or molecule in VASP, in several spin states (r²SCAN, r²SCAN+rVV10, PBEsol, RPBE) (1 atoms): 54 s on 16 vCPUs (AMD EPYC).", "r²SCAN relaxation in VASP, after an impact (108 atoms): 3,675 s on 32 vCPUs (AMD EPYC).", "single point in VASP (r²SCAN), 3 runs (108 to 109 atoms): 1,267 to 3,446 s each on 32 vCPUs (AMD EPYC).", "r²SCAN single point in VASP, with Bader's charges by critic2 (108 atoms): 309 s on 32 vCPUs (AMD EPYC)."]}